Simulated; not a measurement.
{"reaction": "Co(EtCp)2 + CH3 → Co(cyclo[C(CHCH3)CHCHCHCH])(EtCp) + CH4", "what": "Abstraction in the gas: CH3 takes H from C.", "abbreviations": {"EtCp": "ethylcyclopentadienyl, C7H9"}, "about": "One reaction of two uncharged molecules in the gas. The first is a precursor for atomic layer or chemical vapour deposition, a fragment of one or the product of its earlier exchanges, and the other a co-reactant, etchant, by-product or radical that it may meet. Such reactions run where doses overlap, and are only analogues of those on a surface. The reaction was listed by rule, so the same pair may react faster in another way, and its molecules may never have been made. Each is taken as a monomer, though some, such as BH3 and many of Al's, dimerise. Formulas show which atoms are joined, and no multiple bonds.", "method": {"program": "PySCF 2.15.1, in Gaussian basis sets with density fitting. Elements beyond Kr have scalar-relativistic core potentials, and lighter ones no relativity.", "search": "The learned potential OrbMol-v2 searched each molecule's shapes, conformers and spins. It sought the path from random guesses with the bonds half made, and by drawing the free molecules together, and followed each saddle down on both sides. Isomers of one complex are taken to interconvert freely.", "structures": "The lowest few forms of each molecule and the lowest path's saddles were relaxed in ωB97X-D3(BJ), in def2-TZVP with def2-SVP on C and H. So were that path's intermediates, and the reactants' complex and the deepest one where the potential binds them by over 34 kJ/mol, in one whole spin. That functional also gave the harmonic vibrations (by finite differences), the dipoles, the Mayer bond orders and the Hirshfeld charges, whose free atoms are spherical, spin-restricted Hartree–Fock ones.", "energies": "Single points on those structures in def2-TZVPD, with no counterpoise correction. ωB97M-V is the main method, and each molecule has the spin that is lowest in it. Open shells are unrestricted, and so is a singlet saddle, pair's complex or molecule with a partly filled d shell, where ωB97X-D3(BJ) finds that lower. Those states were tested for stability only in that functional, from which the others start. The d⁰ molecules of Cr, Ru and Os were tested too, unless a doubt says otherwise, but are taken as open shells only where all four functionals prefer that by 8 kJ/mol or more, since exact exchange favours it. Other singlet molecules are restricted and untested. r²SCAN has no exact exchange, and usually puts barriers too low. Spin–orbit coupling is left out, but for the levels of free O, OH and halogen atoms, which are from separate first-order PBE0 runs in our DFT code.", "thermal_terms": "Ideal gases at 1 bar, of rigid rotors with unscaled harmonic vibrations, each in one conformer. The entropy of modes under about 100 cm⁻¹ is damped by Grimme's formula. All the methods share these terms.", "rates": "Transition-state theory from the free reactants over each saddle, with Eckart's tunnelling. That is in series with their meeting, as hard spheres 5 Å across, and with the products' parting, by detailed balance with such a meeting (or for a single product, with its falling apart at kT/h). They're forward rates, in the limit of high pressure, with any complex in a steady state. An error of 10 kJ/mol changes one eightfold at 300 °C. The shared entropies' error can be tenfold too, and isn't in the spread."}, "known_errors": ["Against measurements on small molecules, ωB97M-V missed three of our five marks. Its reaction enthalpies are off by 7 kJ/mol on average (8%) in 27 cases with no transition metal, which passed, and by 20 (24%) in 14 with one, which missed. Its 16 rates of abstraction are off threefold on average, which passed. Its 12 other rates are off twentyfold, and their changes between like cases by 106%, which missed. The worst are its only two of transition metals: Ti(NMe2)4 with NH3 is ten million times too slow, for no known reason, and Fe(CO)4 with H2, which changes spin, 20,000 times too fast. Its 20 activation energies are off by 7 kJ/mol (42%), which missed. In that order CCSD(T), which lacks that Ti case, is off by 6%, 16%, elevenfold, eightfold and 21%. Four more cases have no calculated rate. Nearly all the rates are of silanes and germanes, and none is of Mo, W, Ru, Rh or Ir, nor of an exchange between centres, a silylation, an addition to an oxo or a transfer of O.", "In 47 random cases with a rate, most of them small, a separate search from other random starts gave one over ten times higher in 1 (2%), by 300,000 times, and over ten times lower in 2.", "DFT refines only the potential's lowest saddle for a stage, unless that fails. "], "molecules": {"Co(EtCp)2": {"spin": "doublet", "other_spins_over_it_kJ_mol": {"quartet": {"ωB97M-V": 13.8, "PW6B95-D3(BJ)": 22.4, "PBE0-D3(BJ)": 17.1, "r²SCAN-D4": 60.4}}, "reacting_bonds": ["C–H 1.10 Å, order 0.94"], "charges_e": ["Co +0.11", "C -0.07"], "dipole_D": 0.55, "symmetry_number": 2}, "CH3": {"spin": "doublet", "dipole_D": 0.0, "symmetry_number": 6}, "Co(cyclo[C(CHCH3)CHCHCHCH])(EtCp)": {"spin": "triplet", "other_spins_over_it_kJ_mol": {"singlet": {"ωB97M-V": 31.4, "PW6B95-D3(BJ)": 30.1, "PBE0-D3(BJ)": 39.9, "r²SCAN-D4": -0.9}}, "charges_e": ["Co +0.22"], "dipole_D": 0.95, "symmetry_number": 1}, "CH4": {"spin": "singlet", "reacting_bonds": ["C–H 1.10 Å, order 1.00"], "dipole_D": 0.0, "symmetry_number": 12}}, "reaction_enthalpy_at_298_K_kJ_mol": {"ωB97M-V": -76.8, "PW6B95-D3(BJ)": -80.3, "PBE0-D3(BJ)": -85.1, "r²SCAN-D4": -69.9, "range": "15.2 kJ/mol, 19% of their mean size", "signs": "agree"}, "of_which_zero_point_kJ_mol": 6.1, "reaction_entropy_at_298_K_J_mol_K": 6.9, "ωB97M-V_reaction_free_energy_at_1_bar_kJ_mol": {"100 °C": -78.9, "200 °C": -78.6, "300 °C": -78.1, "400 °C": -77.4}, "paths": [{"whole_spin": "triplet", "tries": 224, "path": "The lowest found. A lower one may exist.", "stages": [{"saddle_between": "the reactants' complex and the products' complex, by descents on the potential, whose saddle is like this one", "imaginary_mode_cm-1": "1511i", "enthalpy_over_the_free_reactants_at_298_K_kJ_mol": {"ωB97M-V": 31.8, "PW6B95-D3(BJ)": 19.7, "PBE0-D3(BJ)": 13.9, "r²SCAN-D4": 10.3, "range": "21.5 kJ/mol, 114% of their mean size", "signs": "agree"}, "of_which_zero_point_kJ_mol": -4.1, "entropy_at_298_K_J_mol_K": -127.1, "parting": ["C–H 1.26 Å, order 0.57"], "forming": ["C–H 1.45 Å, order 0.47"], "charge_on_the_first_reactants_atoms_e": 0.02, "spin_on_them": 1.43, "structure_Å": "Co 0.00 0.00 0.00; C 1.69 -0.93 -3.33; H 2.00 0.01 -2.86; H 2.54 -1.35 -3.88; H 0.91 -0.69 -4.07; C 1.17 -1.91 -2.30; H 1.97 -2.34 -1.67; H 0.77 -2.92 -2.95; C 0.01 -1.48 -1.48; C -0.97 -0.50 -1.84; H -0.94 0.14 -2.73; C -1.90 -0.41 -0.78; H -2.74 0.28 -0.72; C -1.56 -1.40 0.20; H -2.10 -1.58 1.13; C -0.41 -2.09 -0.25; H 0.11 -2.88 0.28; C 3.34 -1.56 0.95; H 4.26 -2.08 0.63; H 2.48 -2.20 0.73; H 3.40 -1.44 2.05; C 3.21 -0.21 0.25; H 3.27 -0.35 -0.85; H 4.07 0.43 0.51; C 1.94 0.53 0.57; C 1.38 1.60 -0.22; H 1.77 1.94 -1.18; C 0.23 2.08 0.43; H -0.45 2.85 0.06; C 0.05 1.30 1.62; H -0.76 1.41 2.34; C 1.16 0.41 1.75; H 1.31 -0.31 2.56; C 0.27 -4.03 -3.74; H -0.32 -3.54 -4.52; H -0.32 -4.60 -3.02; H 1.17 -4.54 -4.11"}]}], "rates": {"°C": [100, 200, 300, 400], "log10_rate_constant_cm3_per_molecule_and_s": {"ωB97M-V": [-16.9, -16.2, -15.6, -15.2], "PW6B95-D3(BJ)": [-15.3, -14.9, -14.5, -14.3], "PBE0-D3(BJ)": [-14.6, -14.3, -14.0, -13.8], "r²SCAN-D4": [-14.1, -13.9, -13.7, -13.6], "range": [2.8, 2.3, 1.9, 1.6]}, "ωB97M-V_log10_chance_per_collision": [-7.7, -7.0, -6.5, -6.1], "ωB97M-V_limited_at_300_°C_by": "a saddle", "ωB97M-V_tunnelling_factor_at_the_highest_saddle": [4.8, 2.6, 1.9, 1.6]}, "run_times": ["search over shapes, conformers and spins, with the learned potential OrbMol-v2, 2 runs (32 to 33 atoms): 369 to 531 s each on 16 vCPUs (AMD EPYC).", "ωB97X-D3(BJ) relaxations and vibrations, and single points in four functionals, in PySCF, 2 runs (32 to 33 atoms): 18,041 to 19,121 s each on 16 vCPUs (AMD EPYC).", "search over shapes, conformers and spins, with the learned potential OrbMol-v2, 2 runs (4 to 5 atoms): 9 to 13 s each on 4 vCPUs (AMD EPYC, Intel Xeon).", "ωB97X-D3(BJ) relaxations and vibrations, and single points in four functionals, in PySCF, 2 runs (4 to 5 atoms): 15 to 17 s each on 4 vCPUs (AMD EPYC).", "search for a reaction's path, with the learned potential OrbMol-v2, 2 runs (37 atoms): 1,448 to 2,169 s each on 16 vCPUs (AMD EPYC, Intel Xeon).", "ωB97X-D3(BJ) saddle search and vibrations, and single points in four functionals, in PySCF (37 atoms): 12,506 s on 16 vCPUs (AMD EPYC)."]}